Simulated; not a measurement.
{"series": "Core-level shifts of the host's atoms around native defects in In₀.₅Ga₀.₅As, with In and Ga in alternate (001) planes (the real alloy is mostly random)", "what_changes": "the defect, its site and its charge", "about": "These values are gathered from the members' own records, and the series may have further members that aren't given here. A pair of members is compared in the methods that have both. The methods disagree on it if two put it in opposite orders, each by more than any stated margin, and it's otherwise too close to tell if one is within that margin. Signs are counted likewise. A percentage is null where the mean size is within the margin. Agreement between methods doesn't show that they're right.", "quantities": [{"quantity": "the Ga 2p shift of the defect's own Ga, or else of the one whose bonds it changes most, or if our count of bonds finds none, of the one within 5.5 Å that has the largest initial-state shift, against its own site in the perfect crystal (or, if it's on none, the mean of the sites), in eV", "methods_and_checks": ["Each is a ΔSCF shift in VASP, with a whole core hole, on r²SCAN's structure in a cell of 216 sites, and is positive for a higher binding energy. A small v is a vacancy. This method missed its lab check: r²SCAN's shifts of hosts' atoms were a mean 56% off those measured for the same bonds at surfaces, at interfaces and in films, mostly too large at charged defects and too small at neutral ones, and its shifts of guests were 89% off. That of Si–H in silicon had the wrong sign, and no metal's line was checked. With one k-point, atoms that should be alike beside a deep defect in silicon can differ in their places and shifts, and the most shifted of them is the one given. This host's narrow gap probably gives it the same error."], "members": [{"member": "As_Ga(+2)", "note": "The Ga is on or near a site of its own, 4.2 Å from the nearest part of the defect, and has 4 As at 2.46 to 2.56 Å. It was chosen for its initial-state shift. With the hole the lowest empty level lies only 0.15 eV in PBEsol above the highest filled one, at this k-point. So some charge may have fallen towards that hole, or another final state may lie close by, and this shift is less sure.", "r²SCAN": 0.47, "HSE06": 0.5, "PBEsol": 0.44}, {"member": "As_Ga(0)", "note": "The Ga is on or near a site of its own, 4.3 Å from the nearest part of the defect, and has 4 As at 2.44 to 2.48 Å. It was chosen for its initial-state shift.", "r²SCAN": -0.1, "HSE06": -0.1, "PBEsol": -0.08}, {"member": "As_In(+2)", "note": "The Ga is on or near a site of its own, 4.2 Å from the nearest part of the defect, and has 4 As at 2.45 to 2.57 Å. It was chosen for its initial-state shift.", "r²SCAN": 0.47, "HSE06": 0.5, "PBEsol": 0.44}, {"member": "As_i(+1)", "note": "The Ga is part of the defect itself, on no site of Ga's own or sharing one, and has 3 As at 2.33 to 2.39 Å.", "r²SCAN": 0.42, "HSE06": 0.47, "PBEsol": 0.36}, {"member": "In_As(+2)", "note": "The Ga is on or near a site of its own, 2.6 Å from the nearest part of the defect, and has 3 As at 2.43 to 2.49 Å and 1 In at 2.57 Å. In the search for starts, another spin was too close to this closed shell to tell which is lower. With the hole the lowest empty level lies only 0.19 eV in PBEsol above the highest filled one, at this k-point, and the far atoms feel only part of the charge that they do of a hole in the perfect crystal (75% in PBEsol). So some charge may have fallen towards that hole, or another final state may lie close by, and this shift is less sure.", "r²SCAN": -0.07, "HSE06": -0.05, "PBEsol": -0.05}, {"member": "In_As(0)", "note": "The Ga is on or near a site of its own, 2.5 Å from the nearest part of the defect, and has 3 As at 2.46 to 2.48 Å and 1 In at 2.53 Å.", "r²SCAN": -0.53, "HSE06": -0.54, "PBEsol": -0.47}, {"member": "v_As(+1)", "note": "The Ga is on or near a site of its own, 3.0 Å from the nearest part of the defect, and has 3 As at 2.40 to 2.41 Å.", "r²SCAN": 0.64, "HSE06": 0.73, "PBEsol": 0.57}, {"member": "v_As–v_Ga(-2)", "note": "The Ga is on or near a site of its own, 3.0 Å from the nearest part of the defect, and has 3 As at 2.41 Å.", "r²SCAN": 0.03, "HSE06": 0.14, "PBEsol": -0.02}, {"member": "v_As–v_Ga(0)", "note": "The Ga is on or near a site of its own, 3.1 Å from the nearest part of the defect, and has 3 As at 2.41 Å.", "r²SCAN": 0.43, "HSE06": 0.55, "PBEsol": 0.36}, {"member": "v_As–v_In(0)", "note": "The Ga is on or near a site of its own, 3.1 Å from the nearest part of the defect, and has 3 As at 2.40 to 2.42 Å.", "r²SCAN": 0.45, "HSE06": 0.56, "PBEsol": 0.38}, {"member": "v_Ga(-3)", "note": "The Ga is on or near a site of its own, 4.1 Å from the nearest part of the defect, and has 4 As at 2.42 to 2.52 Å. It was chosen for its initial-state shift.", "r²SCAN": -0.8, "HSE06": -0.82, "PBEsol": -0.75}], "agreement": {"margin": 0.1, "all methods": {"on_each_member's_sign": {"agree": 8, "disagree": 0, "too_close_to_tell": 3}, "on_each_pair's_order": {"agree": 42, "disagree": 0, "too_close_to_tell": 13}}, "HSE06 against r²SCAN": {"on_each_member's_sign": {"agree": 8, "disagree": 0, "too_close_to_tell": 3}, "on_each_pair's_order": {"agree": 43, "disagree": 0, "too_close_to_tell": 12}, "mean_difference": 0.0482, "mean_absolute_difference_as_percent_of_the_mean_size": 13.4, "mean_absolute_difference_in_changes_between_members_as_percent_of_their_mean_size": 11.6}, "PBEsol against r²SCAN": {"on_each_member's_sign": {"agree": 8, "disagree": 0, "too_close_to_tell": 3}, "on_each_pair's_order": {"agree": 42, "disagree": 0, "too_close_to_tell": 13}, "mean_difference": -0.0209, "mean_absolute_difference_as_percent_of_the_mean_size": 12.0, "mean_absolute_difference_in_changes_between_members_as_percent_of_their_mean_size": 11.0}}}, {"quantity": "the In 3d shift of the defect's own In, or else of the one whose bonds it changes most, or if our count of bonds finds none, of the one within 5.5 Å that has the largest initial-state shift, against its own site in the perfect crystal (or, if it's on none, the mean of the sites), in eV", "methods_and_checks": ["Each is a ΔSCF shift in VASP, with a whole core hole, on r²SCAN's structure in a cell of 216 sites, and is positive for a higher binding energy. A small v is a vacancy. This method missed its lab check: r²SCAN's shifts of hosts' atoms were a mean 56% off those measured for the same bonds at surfaces, at interfaces and in films, mostly too large at charged defects and too small at neutral ones, and its shifts of guests were 89% off. That of Si–H in silicon had the wrong sign, and no metal's line was checked. With one k-point, atoms that should be alike beside a deep defect in silicon can differ in their places and shifts, and the most shifted of them is the one given. This host's narrow gap probably gives it the same error."], "members": [{"member": "As_Ga(+2)", "note": "The In is on or near a site of its own, 4.2 Å from the nearest part of the defect, and has 4 As at 2.61 to 2.68 Å. It was chosen for its initial-state shift. With the hole the lowest empty level lies only 0.16 eV in PBEsol above the highest filled one, at this k-point. So some charge may have fallen towards that hole, or another final state may lie close by, and this shift is less sure.", "r²SCAN": 0.47, "HSE06": 0.49, "PBEsol": 0.44}, {"member": "As_In(+2)", "note": "The In is on or near a site of its own, 4.2 Å from the nearest part of the defect, and has 4 As at 2.61 to 2.68 Å. It was chosen for its initial-state shift.", "r²SCAN": 0.46, "HSE06": 0.48, "PBEsol": 0.43}, {"member": "As_i(+1)", "note": "The In is on or near a site of its own, 4.1 Å from the nearest part of the defect, and has 4 As at 2.63 to 2.69 Å. It was chosen for its initial-state shift.", "r²SCAN": 0.32, "HSE06": 0.34, "PBEsol": 0.28}, {"member": "Ga_As(0)", "note": "The In is on or near a site of its own, 2.7 Å from the nearest part of the defect, and has 3 As at 2.61 to 2.74 Å and 1 Ga at 2.75 Å. With the hole the far atoms feel only part of the charge that they do of a hole in the perfect crystal (73% in PBEsol). So some charge may have fallen towards that hole, or another final state may lie close by, and this shift is less sure.", "r²SCAN": -0.11, "HSE06": -0.05, "PBEsol": -0.14}, {"member": "In_As(0)", "note": "The In is part of the defect itself, on no site of In's own or sharing one, and has 2 Ga at 2.53 Å and 2 In at 2.86 Å. With the hole the far atoms feel only part of the charge that they do of a hole in the perfect crystal (61% in r²SCAN and 52% in PBEsol). So some charge may have fallen towards that hole, or another final state may lie close by, and this shift is less sure.", "r²SCAN": -0.54, "HSE06": -0.48, "PBEsol": -0.5}, {"member": "v_As(+1)", "note": "The In is on or near a site of its own, 2.1 Å from the nearest part of the defect, and has 3 As at 2.68 to 2.75 Å and 1 In at 3.04 Å. With the hole the far atoms feel only part of the charge that they do of a hole in the perfect crystal (75% in PBEsol). So some charge may have fallen towards that hole, or another final state may lie close by, and this shift is less sure.", "r²SCAN": 0.13, "HSE06": 0.17, "PBEsol": 0.11}, {"member": "v_As–v_Ga(-2)", "note": "The In is on or near a site of its own, 2.1 Å from the nearest part of the defect, and has 3 As at 2.69 to 2.76 Å and 1 In at 3.02 Å.", "r²SCAN": -0.41, "HSE06": -0.38, "PBEsol": -0.4}, {"member": "v_As–v_Ga(0)", "note": "The In is on or near a site of its own, 3.1 Å from the nearest part of the defect, and has 3 As at 2.58 to 2.59 Å. With the hole the lowest empty level lies only 0.18 eV in r²SCAN and 0.13 eV in PBEsol above the highest filled one, at this k-point. So some charge may have fallen towards that hole, or another final state may lie close by, and this shift is less sure.", "r²SCAN": 0.65, "HSE06": 0.72, "PBEsol": 0.57}, {"member": "v_As–v_In(0)", "note": "The In is on or near a site of its own, 3.1 Å from the nearest part of the defect, and has 3 As at 2.57 to 2.60 Å. With the hole the lowest empty level lies only 0.13 eV in r²SCAN and 0.09 eV in PBEsol above the highest filled one, at this k-point. So some charge may have fallen towards that hole, or another final state may lie close by, and this shift is less sure.", "r²SCAN": 0.61, "HSE06": 0.69, "PBEsol": 0.54}, {"member": "v_Ga(-3)", "note": "The In is on or near a site of its own, 4.1 Å from the nearest part of the defect, and has 4 As at 2.59 to 2.66 Å. It was chosen for its initial-state shift.", "r²SCAN": -0.74, "HSE06": -0.76, "PBEsol": -0.7}], "agreement": {"margin": 0.1, "all methods": {"on_each_member's_sign": {"agree": 9, "disagree": 0, "too_close_to_tell": 1}, "on_each_pair's_order": {"agree": 41, "disagree": 0, "too_close_to_tell": 4}}, "HSE06 against r²SCAN": {"on_each_member's_sign": {"agree": 9, "disagree": 0, "too_close_to_tell": 1}, "on_each_pair's_order": {"agree": 42, "disagree": 0, "too_close_to_tell": 3}, "mean_difference": 0.038, "mean_absolute_difference_as_percent_of_the_mean_size": 9.5, "mean_absolute_difference_in_changes_between_members_as_percent_of_their_mean_size": 5.9}, "PBEsol against r²SCAN": {"on_each_member's_sign": {"agree": 10, "disagree": 0}, "on_each_pair's_order": {"agree": 41, "disagree": 0, "too_close_to_tell": 4}, "mean_difference": -0.021, "mean_absolute_difference_as_percent_of_the_mean_size": 8.8, "mean_absolute_difference_in_changes_between_members_as_percent_of_their_mean_size": 7.9}}}, {"quantity": "the As 3d shift of any As that is bonded to H, or else of the defect's own As, or else of the one whose bonds it changes most, or if our count of bonds finds none, of the one within 5.5 Å that has the largest initial-state shift, against its own site in the perfect crystal (or, if it's on none, the mean of the sites), in eV", "methods_and_checks": ["Each is a ΔSCF shift in VASP, with a whole core hole, on r²SCAN's structure in a cell of 216 sites, and is positive for a higher binding energy. A small v is a vacancy. This method missed its lab check: r²SCAN's shifts of hosts' atoms were a mean 56% off those measured for the same bonds at surfaces, at interfaces and in films, mostly too large at charged defects and too small at neutral ones, and its shifts of guests were 89% off. That of Si–H in silicon had the wrong sign, and no metal's line was checked. This PAW file for As freezes the shallow 3d shell that holds the hole, which can put its shifts off, above all beside O or F. With one k-point, atoms that should be alike beside a deep defect in silicon can differ in their places and shifts, and the most shifted of them is the one given. This host's narrow gap probably gives it the same error."], "members": [{"member": "As_Ga(0)", "note": "The As is part of the defect itself, on no site of As's own or sharing one, and has 4 As at 2.58 to 2.63 Å. With the hole the far atoms feel only part of the charge that they do of a hole in the perfect crystal (63% in PBEsol). So some charge may have fallen towards that hole, or another final state may lie close by, and this shift is less sure.", "r²SCAN": 1.1, "HSE06": 1.15, "PBEsol": 0.96}, {"member": "As_i(+1)", "note": "The As is part of the defect itself, on no site of As's own or sharing one, and has 1 Ga at 2.33 Å and 2 As at 2.44 Å.", "r²SCAN": 0.65, "HSE06": 0.65, "PBEsol": 0.55}, {"member": "Ga_As(0)", "note": "The As is on or near a site of its own, 3.9 Å from the nearest part of the defect, and has 2 Ga at 2.50 to 2.51 Å and 2 In at 2.68 to 2.74 Å. It was chosen for its initial-state shift.", "r²SCAN": 0.11, "HSE06": 0.14, "PBEsol": 0.09}, {"member": "In_As(+2)", "note": "The As is on or near a site of its own, 4.1 Å from the nearest part of the defect, and has 2 Ga at 2.50 to 2.51 Å and 2 In at 2.62 to 2.69 Å. It was chosen for its initial-state shift. In the search for starts, another spin was too close to this closed shell to tell which is lower.", "r²SCAN": 0.51, "HSE06": 0.56, "PBEsol": 0.47}, {"member": "In_As(0)", "note": "The As is on or near a site of its own, 3.9 Å from the nearest part of the defect, and has 2 Ga at 2.51 Å and 2 In at 2.69 to 2.74 Å. It was chosen for its initial-state shift.", "r²SCAN": 0.12, "HSE06": 0.14, "PBEsol": 0.11}, {"member": "v_As(+1)", "note": "The As is on or near a site of its own, 4.0 Å from the nearest part of the defect, and has 2 Ga at 2.41 to 2.50 Å and 2 In at 2.64 to 2.67 Å. It was chosen for its initial-state shift.", "r²SCAN": 0.39, "HSE06": 0.4, "PBEsol": 0.35}, {"member": "v_As–v_Ga(-2)", "note": "The As is on or near a site of its own, 2.3 Å from the nearest part of the defect, and has 1 Ga at 2.42 Å and 2 In at 2.59 Å.", "r²SCAN": -1.08, "HSE06": -1.11, "PBEsol": -0.99}, {"member": "v_As–v_Ga(0)", "note": "The As is on or near a site of its own, 2.2 Å from the nearest part of the defect, and has 1 Ga at 2.43 Å and 2 In at 2.58 to 2.59 Å.", "r²SCAN": -0.67, "HSE06": -0.69, "PBEsol": -0.58}, {"member": "v_As–v_In(0)", "note": "The As is on or near a site of its own, 2.2 Å from the nearest part of the defect, and has 2 Ga at 2.44 to 2.46 Å and 1 In at 2.60 Å. Another As's initial-state shift in r²SCAN is the other way, +0.36 eV against this one's -0.60.", "r²SCAN": -0.6, "HSE06": -0.63, "PBEsol": -0.54}, {"member": "v_Ga(-3)", "note": "The As is on or near a site of its own, 2.2 Å from the nearest part of the defect, and has 1 Ga at 2.43 Å and 2 In at 2.60 Å.", "r²SCAN": -1.17, "HSE06": -1.2, "PBEsol": -1.06}], "agreement": {"margin": 0.1, "all methods": {"on_each_member's_sign": {"agree": 9, "disagree": 0, "too_close_to_tell": 1}, "on_each_pair's_order": {"agree": 41, "disagree": 0, "too_close_to_tell": 4}}, "HSE06 against r²SCAN": {"on_each_member's_sign": {"agree": 10, "disagree": 0}, "on_each_pair's_order": {"agree": 41, "disagree": 0, "too_close_to_tell": 4}, "mean_difference": 0.005, "mean_absolute_difference_as_percent_of_the_mean_size": 4.2, "mean_absolute_difference_in_changes_between_members_as_percent_of_their_mean_size": 4.1}, "PBEsol against r²SCAN": {"on_each_member's_sign": {"agree": 9, "disagree": 0, "too_close_to_tell": 1}, "on_each_pair's_order": {"agree": 41, "disagree": 0, "too_close_to_tell": 4}, "mean_difference": 0.0, "mean_absolute_difference_as_percent_of_the_mean_size": 10.9, "mean_absolute_difference_in_changes_between_members_as_percent_of_their_mean_size": 11.0}}}]}